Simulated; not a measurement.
{"film": "amorphous In–Ga–Mg oxide (In:Ga:Mg = 1:1:1)", "defect": "an oxygen vacancy", "series": "Oxygen vacancies in amorphous In–Ga–Mg oxide (In:Ga:Mg = 1:1:1), from site to site", "method": "Plane-wave PAW DFT in our DFT code, at the one k-point (¼, ¼, ¼) and at the film's own fixed lattice. r²SCAN found the structures, with the middle of a smooth cutoff at 330 eV in the searches and then at 540 eV. HSE06, DD-PBE0 and HISS are single points at those structures, at 510 eV. DD-PBE0 has 1/ε∞ = 0.3 of exact exchange, by the film's calculated ε∞, and HISS is a double range-separated hybrid. An even number of electrons was relaxed without spin, and then tested for a lower magnetic state in r²SCAN, but in the hybrids only at saddles with a narrow gap. \"HSE06, relaxed\" is no single point, but has each structure converged again in HSE06. At each charge DFT relaxed starting structures about the site, and for a full shell that stayed there a learned potential proposed more. The lowest form at the site was taken, which needn't be the lowest in the cell. Where hops were searched, it then settled, step by step, into any lower minimum that it reaches with its electrons kept, either over less than 0.2 eV or, if that minimum is no hop away, by a way no higher than its lowest hop. Values are for the settled form unless they say otherwise. A vacancy lies at that O site of the perfect film which is left over when all O are matched to those by the least movement, so it can move while trapped electrons stay on some of the same metals. An ionised one often settles at another site, and its main level then includes that move. Annealing, which wasn't done, would let an ionised one find lower sites and the glass close up further about it, and so raise its levels. Where no other start held two electrons, some moved metals or an O by 1 to 3 Å to make room for them, and how fast such a form arises is unknown. A hop moves an O or H by over 1.5 Å to another site, or changes what an H is bonded to. It keeps any trapped electrons at every minimum and saddle on its way, and in r²SCAN has a barrier back of at least 0.15 eV. Its barrier is r²SCAN's highest saddle over the start, with no zero-point energy or correction for images. Where it has several, those within 0.1 eV of that one were tested too, and some lower ones, as where its prefactor is large. Its rate adds the waiting time over any of them that lengthens the wait by a quarter or more in some method. An untested one may still be the slowest. A rate is along that one way, and counts no time in any minimum but the start. A hop's end may fall further. A single hop may be undone, so these aren't the activation energies of diffusion. Climbing-image nudged elastic bands (NEBs) ran towards the likeliest neighbouring minima. A saddle was sought at each hump, and any that converged was relaxed down both sides, until saddles, or NEBs with no hump, joined the two ends, or a few rounds had run. The lowest hops found are given, with each sort of end in turn. Rates are from harmonic transition-state theory with quantum modes and no thermal expansion, times Skodje and Truhlar's tunnelling factor for a parabolic barrier. A prefactor is one saddle's rate divided by exp(−barrier/kT), so it includes the zero-point energy, which the barrier leaves out. Every method's rate has r²SCAN's prefactor, in which any other mode within 15 cm⁻¹ of zero counts as 15. The modes are the whole cell's, at the lower cutoff. Structures and charges are r²SCAN's. A metal counts as bonded to O and to H within 2.65 and 2.45 Å for In, 2.35 and 2.2 Å for Ga and 2.65 and 2.45 Å for Mg. A bond to O is broken or made if it passes that by 0.15 Å on both sides. Coordinates are in Å from the O, the vacant site, the H or the middle of two H.", "film's_making": "The film is modelled by 6 cubic and periodic cells of 154 atoms, with no surface and no hydrogen of their own. They're fully oxidised (In at +3, Ga at +3, Mg at +2), so no cation dopes them, and they have no carriers. A learned potential cooled each from a melt, at 30 K/ps from 1,900 to 700 K, at no pressure. Its cations began mixed at random, and cells so small can't show whether they would separate. r²SCAN relaxed the cells to zero pressure, though a cube keeps a shear stress, mostly of 1 to 2 GPa, and aged them: it put a vacancy (neutral, and +2) or a proton at each O, or a hydride beside each metal atom, relaxed, undid that and relaxed again, and kept forms that were over 0.04 eV lower with no O–O or metal–metal bond. A wider search can still find lower ones. A sputtered or ALD film isn't made so, and its structure may differ.", "known_errors": "A random sample of defects was repeated, across some tens of amorphous oxides of In or Sn with various other cations. At the same structures, 55 r²SCAN barriers differed in VASP by 0.04 eV (root mean square; 5% of their mean). Against the RPA at the same structures, 227 barriers differed by 14% of their mean in r²SCAN, 8% in HSE06, 7% in DD-PBE0 and 18% in HISS (root mean squares). On average r²SCAN's were 7% lower, and HISS's 7% higher. The following tests are of the same methods in amorphous In–Ga–Zn oxides, and not in this film. At 34 sites r²SCAN's search was repeated with twice the effort and another seed. Of their 50 lowest barriers, 37 stayed within 0.05 eV. The rest moved by a median of 24%, and three several-fold, mostly as the defect began in another form. At the full cutoff and with opposite finite differences, 12 hops' r²SCAN prefactors moved by 0.08 of a decade (root mean square; 20%), but the harmonic approximation itself wasn't tested. Converged again in cells eight times as large, in r²SCAN at the lower cutoff, 61 barriers moved by 0.10 eV (root mean square; 12% of their mean), and most where the defect rearranges the film widely. Nine more had saddles whose filled level lay over r²SCAN's conduction edge or within 0.3 eV of it, and at least four of those ionised. Even with their electrons kept at the defect, the nine fell by 25% on average (17% in HSE06 at those structures), and two by over 75%. ", "lab_check": "Nothing that this method gives for defects in this film has been checked against measurements. Against six measured amorphous oxides with Sn or Mg, HSE06's gaps were on average 31% too narrow, and HISS's and DD-PBE0's 12 and 15% off (root mean squares). What follows is of the same method in oxides of In, Ga and Zn alone. We found no measured barrier or rate that is known to be this defect's, so these values are unchecked. Models of films' anneals and transistors' drift that were built on like calculations have missed their tests against measurements.", "cell": {"atoms": "In22 Ga22 Mg22 O88", "side_Å": 12.36, "film's_density_g/cm³": 5.2}, "site": "cell 3, site 140 (InGaMg), an O that was chosen at random, apart from its cell's others", "charges": [{"charge": "+2", "start": {"vacant_O_site_in_the_perfect_film": {"its_metals_(and_how_many_O_each_has)": "Ga at 1.84 Å (4 O), Mg at 2.00 Å (5 O), In at 2.06 Å (6 O)", "Bader_charge_e": -1.39, "electron's_potential_energy_over_the_mean_at_O_eV": 0.09}}, "search": "12 relaxations at neighbouring places, 25 NEBs and 26 saddles", "hops": [{"hop": "the vacancy moves", "saddles_on_the_way": 2, "at_the_highest": "a rearrangement on the way", "film's_change": {"furthest_move": "O by 1.55 Å", "move_over_0.5_Å": "5 O, 1 In and 1 Ga", "bonds_broken": "3 In–O and 1 Ga–O", "bonds_made": "1 In–O and 2 Ga–O"}, "saddle": {"its_unstable_mode_moves_most": "O", "moving_O's_metals": "Ga at 1.83 Å (4 O), In at 2.10 Å (6 O)", "atoms_within_3.5_Å_of_the_moving_O_xyz": "O 0.00 0.00 0.00; Ga -1.37 -0.60 -1.06; In 1.96 0.19 -0.72; In -0.02 -2.34 1.25; O -1.11 -2.39 -0.59; Mg -0.74 0.95 2.49; O 1.85 2.07 0.37; Ga 0.26 2.86 0.32; O -0.23 -0.92 2.73; O -1.30 2.45 1.15; O -2.98 0.27 -0.66; O 2.85 -0.93 0.80; O 1.41 1.14 -2.60; O -1.51 0.01 -2.82", "imaginary_wavenumber_cm⁻¹": 106}, "end": {"metals_about_the_emptied_site": "In2GaMg"}, "end_over_the_start_eV": {"r²SCAN": -0.37, "HSE06": -0.53, "DD-PBE0": -0.58, "HISS": -0.67, "HSE06, relaxed": -0.53}, "barrier_eV": {"r²SCAN": 0.4, "HSE06": 0.37, "DD-PBE0": 0.39, "HISS": 0.41, "HSE06, relaxed": 0.37}, "barrier's_range_across_methods": {"eV": 0.04, "percent_of_their_mean": 10}, "zero-point_change_eV": 0.01, "other_saddles_that_slow_it": [{"over_r²SCAN's_highest_eV": {"r²SCAN": -0.07, "HSE06": -0.06, "DD-PBE0": -0.08, "HISS": -0.1}, "imaginary_wavenumber_cm⁻¹": 61, "zero-point_change_eV": 0.02, "prefactor_THz": {"100 °C": 0.99, "250 °C": 1.1, "400 °C": 1.2}}], "rates": {"100 °C": {"prefactor_THz": 2.0, "log10_of_the_rate_per_second": {"r²SCAN": 6.8, "HSE06": 7.2, "DD-PBE0": 7.0, "HISS": 6.8, "HSE06, relaxed": 7.2}, "range_in_decades": 0.4}, "250 °C": {"prefactor_THz": 2.2, "log10_of_the_rate_per_second": {"r²SCAN": 8.3, "HSE06": 8.6, "DD-PBE0": 8.5, "HISS": 8.3, "HSE06, relaxed": 8.6}, "range_in_decades": 0.3}, "400 °C": {"prefactor_THz": 2.3, "log10_of_the_rate_per_second": {"r²SCAN": 9.1, "HSE06": 9.4, "DD-PBE0": 9.3, "HISS": 9.2, "HSE06, relaxed": 9.4}, "range_in_decades": 0.2}}, "notes": ["Its rates count the other saddle given too, while the barrier and the prefactor beside them are those of r²SCAN's highest alone. A height over it is from single points at both saddles, as the search left them, with spin tested only at a narrow gap. Relaxed HSE06 takes HSE06's."]}, {"hop": "the vacancy moves", "saddles_on_the_way": 1, "film's_change": {"furthest_move": "O by 2.12 Å", "move_over_0.5_Å": "2 O and 2 Ga", "bonds_broken": "4 In–O, 1 Ga–O and 1 Mg–O", "bonds_made": "2 Ga–O"}, "saddle": {"its_unstable_mode_moves_most": "O", "moving_O's_metals": "Ga at 1.91 Å (4 O), Ga at 2.02 Å (4 O), In at 2.25 Å (6 O), In at 2.62 Å (5 O)", "atoms_within_3.5_Å_of_the_moving_O_xyz": "O 0.00 0.00 0.00; Ga 1.14 1.32 -0.78; Ga 1.39 -0.49 1.38; In -1.37 -1.65 -0.68; O 2.21 1.04 0.73; In -2.01 1.52 0.70; O -2.47 -0.55 0.82; O 1.00 0.73 -2.49; O 0.10 -1.00 2.64; Mg -1.10 0.75 -2.87; O -1.32 -1.24 -2.72; Mg -1.86 -1.82 2.28", "imaginary_wavenumber_cm⁻¹": 68}, "end": {"metals_about_the_emptied_site": "In2GaMg"}, "end_over_the_start_eV": {"r²SCAN": 0.12, "HSE06": 0.12, "DD-PBE0": 0.13, "HISS": 0.14, "HSE06, relaxed": 0.13}, "barrier_eV": {"r²SCAN": 0.43, "HSE06": 0.47, "DD-PBE0": 0.49, "HISS": 0.55, "HSE06, relaxed": 0.49}, "barrier's_range_across_methods": {"eV": 0.13, "percent_of_their_mean": 26}, "zero-point_change_eV": -0.01, "rates": {"100 °C": {"prefactor_THz": 3.7, "log10_of_the_rate_per_second": {"r²SCAN": 6.8, "HSE06": 6.2, "DD-PBE0": 5.9, "HISS": 5.1, "HSE06, relaxed": 6.0}, "range_in_decades": 1.7}, "250 °C": {"prefactor_THz": 3.6, "log10_of_the_rate_per_second": {"r²SCAN": 8.4, "HSE06": 8.0, "DD-PBE0": 7.8, "HISS": 7.2, "HSE06, relaxed": 7.8}, "range_in_decades": 1.2}, "400 °C": {"prefactor_THz": 3.5, "log10_of_the_rate_per_second": {"r²SCAN": 9.3, "HSE06": 9.0, "DD-PBE0": 8.8, "HISS": 8.4, "HSE06, relaxed": 8.9}, "range_in_decades": 0.9}}}, {"hop": "the vacancy moves", "saddles_on_the_way": 3, "at_the_highest": "a rearrangement on the way", "film's_change": {"furthest_move": "O by 1.52 Å", "move_over_0.5_Å": "14 O, 4 Ga, 4 In and 1 Mg", "bonds_broken": "7 In–O, 2 Ga–O and 2 Mg–O", "bonds_made": "3 In–O, 2 Ga–O and 2 Mg–O"}, "saddle": {"its_unstable_mode_moves_most": "O", "moving_O's_metals": "Ga at 1.90 Å (4 O), Mg at 2.14 Å (4 O), Ga at 2.29 Å (4 O), In at 2.49 Å (6 O)", "atoms_within_3.5_Å_of_the_moving_O_xyz": "O 0.00 0.00 0.00; Ga 1.62 0.69 -0.69; Mg -1.10 -0.76 -1.68; Ga -0.53 1.00 1.99; In 1.27 -1.53 1.49; O 1.00 0.26 2.62; O -0.61 -2.32 1.77; O -0.31 2.73 1.46; O 2.46 1.87 0.38; O 2.57 -0.53 -1.73; O 0.01 -2.26 -2.22; O -2.42 -1.95 -0.77; O 1.50 1.84 -2.16; Ga 1.76 -2.19 -1.63; Ga -1.29 3.21 -0.02; O -1.27 2.70 -1.77; Ga -2.27 -2.47 0.98", "imaginary_wavenumber_cm⁻¹": 58}, "end": {"metals_about_the_emptied_site": "InGa2Mg"}, "end_over_the_start_eV": {"r²SCAN": 0.43, "HSE06": 0.32, "DD-PBE0": 0.31, "HISS": 0.26, "HSE06, relaxed": 0.33}, "barrier_eV": {"r²SCAN": 0.64, "HSE06": 0.62, "DD-PBE0": 0.64, "HISS": 0.65, "HSE06, relaxed": 0.62}, "barrier's_range_across_methods": {"eV": 0.03, "percent_of_their_mean": 5}, "zero-point_change_eV": 0.01, "other_saddles_that_slow_it": [{"over_r²SCAN's_highest_eV": {"r²SCAN": 0.0, "HSE06": -0.03, "DD-PBE0": -0.04, "HISS": -0.06}, "imaginary_wavenumber_cm⁻¹": 33, "zero-point_change_eV": 0.0, "prefactor_THz": {"100 °C": 2.5, "250 °C": 2.6, "400 °C": 2.7}}], "rates": {"100 °C": {"prefactor_THz": 2.3, "log10_of_the_rate_per_second": {"r²SCAN": 3.5, "HSE06": 3.8, "DD-PBE0": 3.6, "HISS": 3.5, "HSE06, relaxed": 3.8}, "range_in_decades": 0.3}, "250 °C": {"prefactor_THz": 2.4, "log10_of_the_rate_per_second": {"r²SCAN": 6.0, "HSE06": 6.2, "DD-PBE0": 6.1, "HISS": 6.0, "HSE06, relaxed": 6.2}, "range_in_decades": 0.2}, "400 °C": {"prefactor_THz": 2.5, "log10_of_the_rate_per_second": {"r²SCAN": 7.4, "HSE06": 7.6, "DD-PBE0": 7.4, "HISS": 7.4, "HSE06, relaxed": 7.6}, "range_in_decades": 0.2}}, "notes": ["Its rates count the other saddle given too, while the barrier and the prefactor beside them are those of r²SCAN's highest alone. A height over it is from single points at both saddles, as the search left them, with spin tested only at a narrow gap. Relaxed HSE06 takes HSE06's."]}]}, {"charge": "0", "start": {"vacant_O_site_in_the_perfect_film": {"its_metals_(and_how_many_O_each_has)": "Ga at 1.84 Å (4 O), Mg at 2.00 Å (5 O), In at 2.06 Å (6 O)", "Bader_charge_e": -1.39, "electron's_potential_energy_over_the_mean_at_O_eV": 0.09}, "trapped_electrons": {"of_the_highest_filled_level": "Ga with 3 O has 22% (and gains 0.66 e), In with 5 O has 17% (and gains 0.58 e)", "closest_of_those_metals": "Ga–In at 2.94 Å, against 3.40 in the perfect film"}}, "search": "13 relaxations at neighbouring places, 11 NEBs and 11 saddles", "ionising": "It can give electrons to the conduction band. In r²SCAN the lowest such way found has its top 0.78 eV over the start. That is only an upper bound, and has no rate, since the band lies well over its true edge at this k-point. That way is lower than any hop that was found at this charge, so in r²SCAN it would probably ionise first.", "hops": [{"hop": "the vacancy moves", "saddles_on_the_way": 1, "film's_change": {"furthest_move": "O by 3.18 Å", "move_over_0.5_Å": "1 O and 1 In", "bonds_broken": "1 In–O and 1 Ga–O", "bonds_made": "2 In–O and 1 Mg–O"}, "saddle": {"its_unstable_mode_moves_most": "O", "moving_O's_metals": "Ga at 1.76 Å (3 O), Ga at 1.80 Å (4 O)", "atoms_within_3.5_Å_of_the_moving_O_xyz": "O 0.00 0.00 0.00; Ga 0.07 -0.59 1.65; Ga -0.52 1.50 -0.84; O -2.36 1.30 -0.69; O 1.74 -1.27 1.85; O 1.58 -2.12 -1.18; O -0.53 1.23 -2.66; In -2.76 -0.99 -0.60; O -1.43 -0.77 2.69; O 0.47 3.04 -0.67; Mg -0.26 -2.71 -1.66; O 3.28 0.47 -0.41; Ga 2.88 -0.87 -1.53", "imaginary_wavenumber_cm⁻¹": 185}, "end": {"trapped_electrons": {"of_the_highest_filled_level": "Ga with 3 O has 21% (and gains 0.62 e), Ga with 3 O has 20% (and gains 0.61 e)", "closest_of_those_metals": "Ga–Ga at 2.43 Å, against 3.02 in the perfect film"}, "metals_about_the_emptied_site": "InGa2"}, "end_over_the_start_eV": {"r²SCAN": -0.59, "HSE06": -0.55, "DD-PBE0": -0.57, "HISS": -0.63, "HSE06, relaxed": -0.54}, "barrier_eV": {"r²SCAN": 1.91, "HSE06": 2.11, "HSE06, relaxed": 2.1}, "barrier's_range_across_methods": {"eV": 0.21, "percent_of_their_mean": 10}, "zero-point_change_eV": -0.05, "notes": ["At the saddle, in DD-PBE0 and HISS, the electrons lie in the conduction band, so there is no value.", "At the saddle, in r²SCAN, HSE06 and relaxed HSE06, the highest filled level lies over the conduction edge or within 0.3 eV of it, so in a larger cell the band may take its electrons.", "At the saddle, in DD-PBE0 and HISS, two electrons are unpaired, though the structure was found without spin.", "At the saddle, the program warns of gap_may_close in DD-PBE0 and HISS."]}], "notes": ["The search went on past any minimum in which its electrons stayed on the same two metals, or in the same lone pair of a Sn, Sb or Ge, and counted that as its own site."]}], "note_on_the_runs": "A run of rough relaxations has up to four, with the time of all and the steps of the longest.", "run_times": ["rough r²SCAN relaxations of a search, in our DFT code, 7 runs (153 atoms): 115 to 629 s each on 4 vCPUs (AMD EPYC, Intel Xeon).", "rough r²SCAN bands, with their saddles and descents, in our DFT code, 36 runs (153 atoms): 157 to 2,766 s each on 4 vCPUs (AMD EPYC, AMD EPYC 9755, Intel Xeon).", "r²SCAN saddle search and single point, in our DFT code, 6 runs (153 atoms): 194 to 351 s each on 8 vCPUs (AMD EPYC, Intel Xeon).", "single points in HSE06, DD-PBE0, HISS, with the search for lower states, in our DFT code, 8 runs (153 atoms): 35 to 168 s each on one H100.", "HSE06 saddle search and single point, in our DFT code, 4 runs (153 atoms): 28 to 59 s each on one H100.", "r²SCAN relaxation and single point, in our DFT code, 4 runs (153 atoms): 163 to 269 s each on 8 vCPUs (AMD EPYC, Intel Xeon).", "HSE06 relaxation and single point, in our DFT code, 4 runs (153 atoms): 20 to 32 s each on one H100.", "the whole cell's rough r²SCAN force constants, by finite differences, in our DFT code, 8 runs (153 atoms): 137 to 163 s each on one H100.", "single points in r²SCAN, HSE06, DD-PBE0, HISS, with the search for lower states, in our DFT code, 4 runs (153 atoms): 37 to 41 s each on one H100."]}